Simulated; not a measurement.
{"material": "P4/mmm TiAl(001) on P-1 Nb₂Se₉(001)", "family": "metals on semiconductors and insulators", "design": {"substrate": "Nb2Se9", "film": "TiAl", "fit": 1}, "method": "One abrupt interface between two stoichiometric slabs in vacuum, at 0 K, with the film strained to the substrate. Indices are on the axes of each space group's standard setting. Each crystal was relaxed beforehand in r²SCAN+rVV10 in VASP. The learned potential PET-MAD ranked its faces and endings, and with D3 chose the arrangement, and but for magnetic metals and some other magnets set the film's thinning and inner displacements and each slab's far face, which DFT holds as they are. r²SCAN+rVV10 in our DFT code (PAW, 480 eV, dipole correction) relaxed up to 6 Å on each side of the interface, and the same atoms of each slab alone, for up to three pairs of endings. The values are those of the pair with the highest work of separation less the cost of its two cuts, which is the potential's less what the bare slabs gain in DFT. Band edges are those of the unstrained bulk crystals in HSE06, plus any spin–orbit shift from r²SCAN in VASP, lined up by the atoms' potentials in each slab's middle, and followed to the interface along any field there.", "check_against_measurements": {"summary": "The barriers were compared with published measurements on 249 pairs, whatever face was measured and with a pair's two barriers related by its measured gap, and were 0.45 eV off for electrons and 0.53 for holes (root mean square), with the largest misses on wide gaps. Their differences between two substrates under one metal beat predicting none, though for electrons only narrowly without the gaps of over 5 eV, but those between two metals on one substrate didn't: they were 0.44 eV off against 0.38, though 70% of those measured at 0.2 eV or more had the right sign. The works were compared with those of 62 pairs, mostly from liquid drops on ceramics or glass and then raised by 28% (the median by which the solid metals' calculated surface energies exceed their liquids' measured surface tensions), and were 0.76 J/m² too high on average, most of all on nitrides, SiC and diamond, and their differences were worse than predicting none (1.04 against 0.54 J/m²). The dipole is unchecked. Where two metals' barriers were calculated to differ by 0.65 eV or more, the measured difference was typically a third of that, so a ranking of metals is the calculation's, and may not hold in real contacts. The 25 electron barriers that were calculated at 0.6 eV or less, with 1.5 eV or more for holes, were 0.5 eV too low on average. About a fifth of the library was added after this comparison: most of its magnets, ordered alloys and semimetals, every crystal of over 24 atoms, and those with Pr, Nd or a noble gas. Eleven electron barriers with those metals, seven of them Cr's, were then 0.77 eV off, or 0.43 without Cr on BN, which was 2.2 eV too low. Three more were stopped unfinished.", "properties": {"electron barrier": {"bar": "missed, with an error in a change of substrate of 0.63 eV, against a bar of 0.40 and 1.31 for predicting no change", "least_change_taken_as_resolved": "0.65 eV"}, "hole barrier": {"bar": "missed, with an error in a change of substrate of 0.80 eV, against a bar of 0.40 and 1.71 for predicting no change", "least_change_taken_as_resolved": "0.8 eV"}}, "failed": {"a barrier's change between two metals on one substrate": "an error of 0.44 eV, against a bar of 0.40 and 0.38 for predicting no change", "work of separation": "an error in a change of 1.04 J/m², against a bar of 0.45 and 0.54 for predicting no change"}}, "known_limit": "Against measurements of liquid metals on crystals with a gap, this method's works of separation did worse than predicting no change. They are those of ideal, clean faces, and can be many times the measured ones, above all on diamond, SiC and nitrides.", "warnings": ["Nothing tests how far the two crystals would react in time, or whether this interface could be grown. Other faces, endings or oxygen contents can give very different values."], "caution": "Some of these results are doubtful; see the notes after them.", "substrate": {"formula": "Nb2Se9", "space_group": "P-1", "lattice_lengths_A": [8.204, 8.385, 8.469], "face": "(001)", "cells_in_the_ending": 1, "outer_planes_before_relaxing": "Se₂, NbSe₂ at 2.3 Å (the cut goes through a plane of Se₄, and leaves it partly filled, with Se₂)", "on_the_relaxed_bare_face": "each element's outermost atom lies at a depth of 0.0 Å for Se and 1.6 Å for Nb", "hse06_gap_eV": 1.49, "r2scan_rvv10_gap_without_spin_orbit_coupling_eV": 0.92, "spin_orbit_coupling_included": true, "bare_ionisation_energy_eV": 6.28, "bare_electron_affinity_eV": 4.79}, "film": {"formula": "TiAl", "space_group": "P4/mmm", "lattice_lengths_A": [2.806, 2.806, 4.061], "face": "(001)", "cells_in_the_ending": 1, "outer_planes_before_relaxing": "Ti, Al at 2.0 Å", "on_the_relaxed_bare_face": "each element's outermost atom lies at a depth of 0.0 Å for Ti and 2.0 Å for Al", "note": "The lattice lengths are the unstrained crystal's, and the bare levels the strained film's.", "bare_work_function_eV": 4.67}, "fit": "9 cells of TiAl(001) on 1 of Nb₂Se₉(001), with [010] along [100], in 68.7 Å² and 120 atoms; the film is strained by +0.7% and −3.7% in the plane and +1.7% along its normal", "values": {"electron_barrier_eV": 0.25, "hole_barrier_eV": 1.24, "work_of_separation_J_per_m2": 4.11, "shortest_distance_across_A": 2.47, "interface_dipole_eV": -0.37}, "standard_errors": {"electron_barrier_eV": 0.09, "hole_barrier_eV": 0.09, "interface_dipole_eV": 0.09}, "definitions": {"electron_barrier_eV": "The substrate's conduction edge less the Fermi level.", "hole_barrier_eV": "The Fermi level less the substrate's valence edge.", "work_of_separation_J_per_m2": "The energy to part the interface into two relaxed slabs, with the film still strained.", "shortest_distance_across_A": "The shortest distance between an atom of the substrate and one of the film.", "interface_dipole_eV": "How far joining raises the film's levels against the substrate's, from where a common vacuum level puts them.", "standard_errors": "Rough allowances for tied endings, a field in a slab, charge in r²SCAN's bands or a semimetal's gap on the k-mesh. They aren't statistical, and leave out the method's own error."}, "search": ["the learned potential PET-MAD, with D3's dispersion, relaxed 32 placings of 2 pairs of endings, and has a work of separation of 4.19 J/m² for this one", "Nb₂Se₉ ends, before relaxing and in one cell of its face, in Se₂, NbSe₂ at 2.3 Å (the cut goes through a plane of Se₄, and leaves it partly filled, with Se₂)", "TiAl ends, before relaxing and in one cell of its face, in Ti, Al at 2.0 Å"], "other_endings": [], "bonding": "shortest distance across 2.47 Å (Ti–Se, the film's atom first); contacts within 1.17 times their covalent radii and 0.7 Å of both atoms' shortest: Ti–Se 29.1 per nm² at 2.47–3.09 Å, Ti–Nb 5.8 per nm² at 3.06–3.16 Å", "structure": {"cell_A": [[8.204, 0.0, 0.0], [-0.328, 8.379, 0.0], [0.0, 0.0, 51.2]], "symbols": "Se Se Se Se Nb Se Se Se Nb Se Se Se Se Nb Se Se Se Se Se Nb Se Se Se Se Nb Se Se Se Se Se Nb Se Se Se Se Nb Se Se Se Se Se Nb Se Se Se Se Nb Se Se Se Se Se Nb Se Se Se Se Nb Se Se Se Nb Se Se Se Se Al Ti Al Ti Al Ti Al Ti Al Ti Al Ti Al Ti Al Ti Al Ti Al Ti Al Ti Al Ti Al Ti Al Ti Al Ti Al Ti Al Ti Al Ti Al Ti Al Ti Al Ti Al Ti Al Ti Al Ti Al Ti Al Ti Al Ti", "substrate_atoms": 66, "positions_from_the_learned_potential_A": [[4.67, 4.09, 6.8], [6.63, 2.85, 6.85], [1.27, 1.84, 8.88], [4.17, 0.46, 8.73], [5.07, 2.66, 8.85], [2.61, 3.65, 9.56], [7.26, 2.11, 10.12], [1.62, 7.34, 11.05], [2.87, 1.46, 11.04], [5.16, 2.91, 11.39], [0.77, 2.37, 12.32], [3.61, 7.69, 12.19], [7.1, 7.56, 12.97], [1.73, 0.14, 13.39], [2.81, 2.48, 13.51], [6.26, 0.4, 14.62], [1.56, 6.19, 14.81], [5.1, 5.22, 14.84], [7.13, 4.11, 14.93], [7.18, 6.67, 15.57], [0.46, 0.72, 15.69], [2.6, 8.11, 15.71], [2.4, 3.19, 17.11], [4.87, 2.21, 17.13], [6.03, 4.63, 17.25], [6.08, 7.2, 17.9], [-0.09, 6.08, 17.99], [3.45, 5.12, 18.02], [7.28, 2.52, 18.21], [2.61, 0.33, 19.37], [3.59, 2.77, 19.43], [6.09, 3.76, 19.85], [1.4, 3.68, 20.57], [4.57, 0.6, 20.59], [8.08, 0.53, 21.31], [2.38, 1.51, 21.73], [3.36, 3.96, 21.78], [6.89, 1.77, 22.95], [2.19, 7.55, 23.14], [5.73, 6.58, 23.17], [7.77, 5.47, 23.26], [7.82, 8.04, 23.9], [1.1, 2.08, 24.03], [3.57, 1.1, 24.05], [3.04, 4.55, 25.44], [5.51, 3.57, 25.46], [6.66, 5.99, 25.59], [7.04, 0.18, 26.23], [0.54, 7.45, 26.32], [4.09, 6.48, 26.35], [7.92, 3.88, 26.54], [3.3, 1.75, 27.4], [4.24, 4.11, 27.77], [6.72, 5.06, 28.22], [1.99, 4.88, 28.88], [5.08, 1.8, 28.9], [1.72, 0.08, 29.73], [2.77, 2.58, 29.81], [3.89, 4.94, 30.3], [0.3, 1.88, 29.39], [3.5, 1.48, 32.38], [0.93, 1.27, 31.89], [1.05, 3.87, 32.37], [5.94, 4.51, 32.47], [6.62, 1.09, 32.4], [0.68, 7.06, 32.53], [0.9, 1.39, 44.4], [7.69, 2.78, 42.43], [0.91, 1.39, 40.36], [7.68, 2.79, 38.32], [0.91, 1.39, 36.29], [7.65, 2.8, 34.16], [3.64, 1.39, 44.4], [2.22, 2.78, 42.43], [3.64, 1.39, 40.36], [2.22, 2.78, 38.3], [3.67, 1.39, 36.27], [2.21, 2.73, 34.31], [6.37, 1.39, 44.4], [4.95, 2.78, 42.43], [6.37, 1.39, 40.36], [4.95, 2.79, 38.32], [6.37, 1.42, 36.25], [4.93, 2.82, 34.15], [0.68, 6.97, 44.4], [7.47, 8.37, 42.43], [0.69, 6.97, 40.36], [7.47, 8.37, 38.3], [0.7, 6.94, 36.28], [7.53, 8.37, 34.33], [3.42, 6.97, 44.4], [2.0, 8.37, 42.43], [3.42, 6.97, 40.36], [2.01, 8.36, 38.31], [3.42, 6.99, 36.24], [2.04, 8.35, 34.26], [6.15, 6.97, 44.4], [4.73, 8.37, 42.43], [6.16, 6.97, 40.36], [5.07, 0.0, 38.31], [6.16, 6.99, 36.25], [5.1, 0.04, 34.18], [0.79, 4.18, 44.4], [7.58, 5.58, 42.43], [0.8, 4.18, 40.36], [7.58, 5.57, 38.32], [0.77, 4.18, 36.25], [7.56, 5.59, 34.19], [3.53, 4.18, 44.4], [2.11, 5.58, 42.43], [3.53, 4.18, 40.36], [2.1, 5.57, 38.31], [3.52, 4.18, 36.24], [2.08, 5.53, 34.18], [6.26, 4.18, 44.4], [4.84, 5.58, 42.43], [6.27, 4.18, 40.36], [4.84, 5.58, 38.28], [6.26, 4.19, 36.25], [4.79, 5.63, 34.3]], "relaxed_positions_A": [[4.67, 4.09, 6.8], [6.63, 2.85, 6.85], [1.27, 1.84, 8.88], [4.17, 0.46, 8.73], [5.07, 2.66, 8.85], [2.61, 3.65, 9.56], [7.26, 2.11, 10.12], [1.62, 7.34, 11.05], [2.87, 1.46, 11.04], [5.16, 2.91, 11.39], [0.77, 2.37, 12.32], [3.61, 7.69, 12.19], [7.1, 7.56, 12.97], [1.73, 0.14, 13.39], [2.81, 2.48, 13.51], [6.26, 0.4, 14.62], [1.56, 6.19, 14.81], [5.1, 5.22, 14.84], [7.13, 4.11, 14.93], [7.18, 6.67, 15.57], [0.46, 0.72, 15.69], [2.6, 8.11, 15.71], [2.4, 3.19, 17.11], [4.87, 2.21, 17.13], [6.03, 4.63, 17.25], [6.08, 7.2, 17.9], [-0.09, 6.08, 17.99], [3.45, 5.12, 18.02], [7.28, 2.52, 18.21], [2.61, 0.33, 19.37], [3.59, 2.77, 19.43], [6.09, 3.76, 19.85], [1.4, 3.68, 20.57], [4.57, 0.6, 20.59], [8.08, 0.53, 21.31], [2.38, 1.51, 21.73], [3.36, 3.96, 21.78], [6.89, 1.77, 22.95], [2.19, 7.55, 23.14], [5.73, 6.58, 23.17], [7.77, 5.47, 23.26], [7.82, 8.04, 23.9], [1.1, 2.08, 24.03], [3.57, 1.1, 24.05], [3.04, 4.55, 25.44], [5.51, 3.57, 25.46], [6.66, 5.99, 25.59], [7.04, 0.18, 26.23], [0.54, 7.45, 26.32], [4.09, 6.48, 26.35], [7.92, 3.88, 26.54], [3.26, 1.77, 27.41], [4.23, 4.11, 27.77], [6.73, 5.07, 28.23], [2.0, 4.91, 28.87], [5.04, 1.79, 28.91], [1.58, 0.09, 29.66], [2.71, 2.6, 29.83], [3.9, 4.98, 30.28], [0.24, 1.98, 29.37], [3.48, 1.44, 32.38], [0.93, 1.27, 31.86], [1.11, 3.84, 32.37], [5.96, 4.49, 32.46], [6.62, 1.07, 32.4], [0.72, 7.07, 32.53], [0.91, 1.38, 44.38], [7.69, 2.78, 42.42], [0.91, 1.38, 40.34], [7.69, 2.78, 38.33], [0.91, 1.39, 36.3], [7.66, 2.8, 34.18], [3.64, 1.38, 44.38], [2.22, 2.78, 42.42], [3.64, 1.38, 40.34], [2.22, 2.78, 38.3], [3.68, 1.38, 36.28], [2.21, 2.69, 34.32], [6.38, 1.38, 44.38], [4.96, 2.78, 42.42], [6.38, 1.38, 40.34], [4.96, 2.78, 38.32], [6.38, 1.41, 36.26], [4.95, 2.8, 34.19], [0.69, 6.97, 44.38], [7.47, 8.36, 42.42], [0.69, 6.97, 40.34], [7.47, 8.36, 38.3], [0.7, 6.93, 36.29], [7.56, 8.38, 34.34], [3.42, 6.97, 44.38], [2.0, 8.36, 42.42], [3.43, 6.97, 40.34], [2.01, 8.35, 38.31], [3.42, 6.96, 36.26], [2.06, 8.32, 34.32], [6.16, 6.97, 44.38], [4.74, 8.36, 42.42], [6.16, 6.97, 40.34], [5.08, -0.01, 38.32], [6.17, 6.99, 36.25], [5.12, 0.05, 34.21], [0.8, 4.17, 44.38], [7.58, 5.57, 42.42], [0.8, 4.17, 40.34], [7.58, 5.57, 38.32], [0.78, 4.17, 36.27], [7.56, 5.58, 34.22], [3.53, 4.17, 44.38], [2.11, 5.57, 42.42], [3.54, 4.17, 40.34], [2.11, 5.56, 38.33], [3.51, 4.16, 36.24], [2.06, 5.5, 34.2], [6.27, 4.17, 44.38], [4.85, 5.57, 42.42], [6.27, 4.17, 40.34], [4.84, 5.57, 38.29], [6.26, 4.17, 36.25], [4.8, 5.62, 34.32]], "largest_force_eV_per_A": 0.039}, "notes_on_the_results": {"warnings": ["The slab of Nb₂Se₉ carries a field, by which its levels are put 0.60 eV lower at the interface than in its middle. The values are less sure for that.", "Alone, the slab of Nb₂Se₉ has states deep in its gap, as a face that isn't fully reconstructed does. Its bare levels, the dipole and the work may therefore be far from a real surface's, and so may the line-up where the crystals hardly bond.", "The joined cell has rearranged, moving an atom of Se in Nb₂Se₉ by 2.8 Å, and another search could end elsewhere.", "The crystals have begun to react or mix, and the values include that. These atoms have lost at least half of their shortest bonds to their own crystal, and are bonded to the other: 1 Se of Nb₂Se₉ (from Nb to Ti) and 1 Se of Nb₂Se₉ (from Se to Ti).", "Alone, the slab of Nb₂Se₉ has rearranged, moving an atom of Se by 2.2 Å. Its bare levels are that slab's, and the work is measured against it."]}, "run_times": ["structure search with the learned potential PET-MAD and D3 (120 atoms): 280 s on 16 vCPUs (AMD EPYC).", "r²SCAN+rVV10 potentials and edges of a bulk crystal in our DFT code (22 atoms): 24 s on 16 vCPUs (AMD EPYC).", "HSE06 band edges of a bulk crystal in our DFT code (22 atoms): 25 s on 60 vCPUs (AMD EPYC).", "r²SCAN+rVV10 relaxation of a slab in our DFT code, 3 runs (54 to 120 atoms): 31 to 268 s each on 16 vCPUs (AMD EPYC, Intel Xeon).", "r²SCAN+rVV10 single point of a slab in our DFT code, 3 runs (54 to 120 atoms): 31 to 457 s each on 16 vCPUs (Intel Xeon)."]}